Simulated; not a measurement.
{"material": "Pm-3m ErMg(110) on F-43m AlSb(110)", "family": "metals on semiconductors and insulators", "design": {"substrate": "AlSb", "film": "ErMg", "fit": 1}, "method": "One abrupt interface between two stoichiometric slabs in vacuum, at 0 K, with the film strained to the substrate. Indices are on the axes of each space group's standard setting. Each crystal was relaxed beforehand in r²SCAN+rVV10 in VASP. The learned potential PET-MAD ranked its faces and endings, and with D3 chose the arrangement, and but for magnetic metals and some other magnets set the film's thinning and inner displacements and each slab's far face, which DFT holds as they are. r²SCAN+rVV10 in our DFT code (PAW, 480 eV, dipole correction) relaxed up to 6 Å on each side of the interface, and the same atoms of each slab alone, for up to three pairs of endings. The values are those of the pair with the highest work of separation less the cost of its two cuts, which is the potential's less what the bare slabs gain in DFT. Band edges are those of the unstrained bulk crystals in HSE06, plus any spin–orbit shift from r²SCAN in VASP, lined up by the atoms' potentials in each slab's middle, and followed to the interface along any field there.", "check_against_measurements": {"summary": "The barriers were compared with published measurements on 249 pairs, whatever face was measured and with a pair's two barriers related by its measured gap, and were 0.45 eV off for electrons and 0.53 for holes (root mean square), with the largest misses on wide gaps. Their differences between two substrates under one metal beat predicting none, though for electrons only narrowly without the gaps of over 5 eV, but those between two metals on one substrate didn't: they were 0.44 eV off against 0.38, though 70% of those measured at 0.2 eV or more had the right sign. The works were compared with those of 62 pairs, mostly from liquid drops on ceramics or glass and then raised by 28% (the median by which the solid metals' calculated surface energies exceed their liquids' measured surface tensions), and were 0.76 J/m² too high on average, most of all on nitrides, SiC and diamond, and their differences were worse than predicting none (1.04 against 0.54 J/m²). The dipole is unchecked. Where two metals' barriers were calculated to differ by 0.65 eV or more, the measured difference was typically a third of that, so a ranking of metals is the calculation's, and may not hold in real contacts. The 25 electron barriers that were calculated at 0.6 eV or less, with 1.5 eV or more for holes, were 0.5 eV too low on average. About a fifth of the library was added after this comparison: most of its magnets, ordered alloys and semimetals, every crystal of over 24 atoms, and those with Pr, Nd or a noble gas. Eleven electron barriers with those metals, seven of them Cr's, were then 0.77 eV off, or 0.43 without Cr on BN, which was 2.2 eV too low. Three more were stopped unfinished.", "properties": {"electron barrier": {"bar": "missed, with an error in a change of substrate of 0.63 eV, against a bar of 0.40 and 1.31 for predicting no change", "least_change_taken_as_resolved": "0.65 eV"}, "hole barrier": {"bar": "missed, with an error in a change of substrate of 0.80 eV, against a bar of 0.40 and 1.71 for predicting no change", "least_change_taken_as_resolved": "0.8 eV"}}, "failed": {"a barrier's change between two metals on one substrate": "an error of 0.44 eV, against a bar of 0.40 and 0.38 for predicting no change", "work of separation": "an error in a change of 1.04 J/m², against a bar of 0.45 and 0.54 for predicting no change"}}, "known_limit": "Against measurements of liquid metals on crystals with a gap, this method's works of separation did worse than predicting no change. They are those of ideal, clean faces, and can be many times the measured ones, above all on diamond, SiC and nitrides. Where our DFT code holds a lanthanide's 4f shell in the core, it uses pslibrary's PAW files with an added f projector. That projector was set by agreement with VASP, so a repeat in VASP isn't wholly independent. Our DFT code often warns that a k-mesh, which is shifted off Γ, lacks the crystal's symmetry. For 107 bulk crystals with that warning, the HSE06 gaps were within 0.1 eV of VASP's. Its effect on the slabs is untested.", "warnings": ["The 4f electrons of Er are held in the core, as for a trivalent atom, by pslibrary's PAW files with an added f projector that was set by agreement with VASP.", "Nothing tests how far the two crystals would react in time, or whether this interface could be grown. Other faces, endings or oxygen contents can give very different values."], "substrate": {"formula": "AlSb", "space_group": "F-43m", "lattice_lengths_A": [6.165, 6.165, 6.165], "face": "(110)", "cells_in_the_ending": 1, "outer_planes_before_relaxing": "AlSb, AlSb at 2.2 Å", "on_the_relaxed_bare_face": "each element's outermost atom lies at a depth of 0.0 Å for Sb and 0.8 Å for Al", "hse06_gap_eV": 1.55, "r2scan_rvv10_gap_without_spin_orbit_coupling_eV": 1.45, "spin_orbit_coupling_included": true, "bare_ionisation_energy_eV": 5.07, "bare_electron_affinity_eV": 3.51}, "film": {"formula": "ErMg", "space_group": "Pm-3m", "lattice_lengths_A": [3.749, 3.749, 3.749], "face": "(110)", "cells_in_the_ending": 1, "outer_planes_before_relaxing": "ErMg, ErMg at 2.7 Å", "on_the_relaxed_bare_face": "each element's outermost atom lies at a depth of 0.0 Å for Mg and 0.3 Å for Er", "note": "The lattice lengths are the unstrained crystal's, and the bare levels the strained film's.", "bare_work_function_eV": 3.81}, "fit": "4 cells of ErMg(110) on 3 of AlSb(110), with [001] along [1-1-2], in 80.6 Å² and 106 atoms; the film is strained by +0.7% and +0.7% in the plane and −0.2% along its normal", "values": {"electron_barrier_eV": 0.81, "hole_barrier_eV": 0.75, "work_of_separation_J_per_m2": 1.72, "shortest_distance_across_A": 2.79, "interface_dipole_eV": -0.51}, "standard_errors": {}, "definitions": {"electron_barrier_eV": "The substrate's conduction edge less the Fermi level.", "hole_barrier_eV": "The Fermi level less the substrate's valence edge.", "work_of_separation_J_per_m2": "The energy to part the interface into two relaxed slabs, with the film still strained.", "shortest_distance_across_A": "The shortest distance between an atom of the substrate and one of the film.", "interface_dipole_eV": "How far joining raises the film's levels against the substrate's, from where a common vacuum level puts them."}, "search": ["the learned potential PET-MAD, with D3's dispersion, relaxed 32 placings, and has a work of separation of 1.71 J/m² for this one", "AlSb ends, before relaxing and in one cell of its face, in AlSb, AlSb at 2.2 Å", "ErMg ends, before relaxing and in one cell of its face, in ErMg, ErMg at 2.7 Å", "the potential has no spin, and was given Y in place of Er"], "other_endings": [], "bonding": "shortest distance across 2.79 Å (Mg–Al, the film's atom first); contacts within 1.17 times their covalent radii and 0.7 Å of both atoms' shortest: Mg–Al 2.5 per nm² at 2.79–2.82 Å, Er–Al 5.0 per nm² at 2.82–3.28 Å, Mg–Sb 5.0 per nm² at 2.93–3.18 Å, Er–Sb 7.4 per nm² at 2.94–3.48 Å", "structure": {"cell_A": [[4.359, 6.165, 0.0], [-8.719, 6.165, 0.0], [0.0, 0.0, 50.4]], "symbols": "Al Sb Al Sb Al Sb Al Sb Al Sb Al Sb Al Sb Al Sb Al Sb Al Sb Al Sb Al Sb Al Sb Al Sb Al Sb Al Sb Al Sb Al Sb Al Sb Al Sb Al Sb Al Sb Al Sb Al Sb Al Sb Al Sb Al Sb Al Sb Al Sb Al Sb Al Sb Al Sb Al Sb Er Mg Er Mg Er Mg Er Mg Er Mg Er Mg Er Mg Er Mg Er Mg Er Mg Er Mg Er Mg Er Mg Er Mg Er Mg Er Mg Er Mg Er Mg Er Mg Er Mg", "substrate_atoms": 66, "positions_from_the_learned_potential_A": [[-4.37, 6.65, 8.43], [-2.18, 7.9, 7.62], [-2.18, 9.22, 9.95], [-4.36, 10.77, 10.08], [-4.36, 6.19, 12.24], [-2.18, 7.74, 12.2], [-2.18, 9.25, 14.4], [-4.36, 10.79, 14.4], [-4.36, 6.17, 16.58], [-2.18, 7.71, 16.58], [-2.18, 9.25, 18.76], [-4.36, 10.79, 18.76], [-4.36, 6.17, 20.94], [-2.18, 7.71, 20.94], [-2.18, 9.25, 23.12], [-4.36, 10.79, 23.12], [-4.41, 6.2, 25.22], [-2.21, 7.68, 25.31], [-2.28, 9.16, 27.51], [-4.36, 10.84, 27.55], [-4.41, 5.6, 29.64], [-2.33, 7.56, 29.69], [-0.01, 0.49, 8.43], [-6.54, 7.9, 7.62], [-6.54, 9.22, 9.95], [0.0, 4.61, 10.08], [-0.0, 0.02, 12.24], [-6.54, 7.74, 12.2], [-6.54, 9.25, 14.4], [0.0, 4.62, 14.4], [0.0, 0.0, 16.58], [-6.54, 7.71, 16.58], [-6.54, 9.25, 18.76], [0.0, 4.62, 18.76], [-8.72, 6.17, 20.94], [-6.54, 7.71, 20.94], [2.18, 3.08, 23.12], [0.0, 4.62, 23.12], [-4.33, 12.3, 25.3], [-6.56, 7.74, 25.33], [-6.49, 9.24, 27.53], [0.08, 4.68, 27.51], [4.24, 6.19, 29.79], [-6.41, 7.73, 29.8], [-0.01, 6.65, 8.43], [-2.18, 1.73, 7.62], [-2.18, 3.06, 9.95], [-4.36, 4.61, 10.08], [-0.0, 6.19, 12.24], [-2.18, 1.57, 12.2], [-2.18, 3.08, 14.4], [-4.36, 4.62, 14.4], [0.0, 6.17, 16.58], [-2.18, 1.54, 16.58], [-2.18, 3.08, 18.76], [-4.36, 4.62, 18.76], [0.0, 6.17, 20.94], [-2.18, 1.54, 20.94], [-2.18, 3.08, 23.12], [-4.36, 4.62, 23.12], [0.02, 6.19, 25.28], [-2.14, 1.52, 25.26], [-2.14, 3.22, 27.27], [-4.45, 4.52, 27.27], [0.13, 6.2, 29.73], [-2.17, 1.98, 29.58], [-4.36, 6.76, 42.62], [-1.08, 6.76, 42.78], [-2.18, 5.22, 40.1], [-3.27, 8.3, 40.01], [-4.37, 6.77, 37.37], [-1.1, 6.77, 37.37], [-2.29, 5.21, 34.76], [-3.12, 8.4, 34.69], [-4.33, 6.89, 32.19], [-1.08, 6.48, 32.21], [0.0, 3.68, 42.62], [-5.44, 9.84, 42.78], [-6.54, 8.3, 40.1], [1.09, 5.22, 40.01], [-0.01, 3.68, 37.37], [-5.46, 9.85, 37.37], [-6.44, 8.33, 34.72], [0.93, 5.07, 34.61], [0.24, 3.44, 31.47], [-5.21, 10.03, 31.8], [-2.18, 9.84, 42.62], [-3.26, 3.68, 42.78], [-0.0, 8.3, 40.1], [-5.45, 5.22, 40.01], [-2.19, 9.85, 37.37], [-3.28, 3.68, 37.37], [0.08, 8.29, 34.7], [-5.56, 5.16, 34.69], [-1.87, 9.77, 31.88], [-3.03, 3.84, 31.93], [2.18, 6.76, 42.62], [-7.62, 6.76, 42.78], [-4.36, 11.39, 40.1], [-1.09, 2.14, 40.01], [2.17, 6.77, 37.37], [-7.64, 6.77, 37.37], [-4.45, 11.35, 34.77], [-0.93, 2.25, 34.54], [2.12, 6.69, 32.15], [-7.63, 6.56, 32.31]], "relaxed_positions_A": [[-4.37, 6.65, 8.43], [-2.18, 7.9, 7.62], [-2.18, 9.22, 9.95], [-4.36, 10.77, 10.08], [-4.36, 6.19, 12.24], [-2.18, 7.74, 12.2], [-2.18, 9.25, 14.4], [-4.36, 10.79, 14.4], [-4.36, 6.17, 16.58], [-2.18, 7.71, 16.58], [-2.18, 9.25, 18.76], [-4.36, 10.79, 18.76], [-4.36, 6.17, 20.94], [-2.18, 7.71, 20.94], [-2.18, 9.25, 23.12], [-4.36, 10.79, 23.12], [-4.4, 6.19, 25.25], [-2.21, 7.69, 25.3], [-2.27, 9.15, 27.53], [-4.36, 10.82, 27.54], [-4.44, 5.67, 29.64], [-2.31, 7.59, 29.73], [-0.01, 0.49, 8.43], [-6.54, 7.9, 7.62], [-6.54, 9.22, 9.95], [0.0, 4.61, 10.08], [-0.0, 0.02, 12.24], [-6.54, 7.74, 12.2], [-6.54, 9.25, 14.4], [0.0, 4.62, 14.4], [0.0, 0.0, 16.58], [-6.54, 7.71, 16.58], [-6.54, 9.25, 18.76], [0.0, 4.62, 18.76], [-8.72, 6.17, 20.94], [-6.54, 7.71, 20.94], [2.18, 3.08, 23.12], [0.0, 4.62, 23.12], [-4.34, 12.31, 25.32], [-6.56, 7.74, 25.33], [-6.53, 9.25, 27.55], [0.08, 4.73, 27.49], [4.21, 6.14, 29.79], [-6.49, 7.75, 29.84], [-0.01, 6.65, 8.43], [-2.18, 1.73, 7.62], [-2.18, 3.06, 9.95], [-4.36, 4.61, 10.08], [-0.0, 6.19, 12.24], [-2.18, 1.57, 12.2], [-2.18, 3.08, 14.4], [-4.36, 4.62, 14.4], [0.0, 6.17, 16.58], [-2.18, 1.54, 16.58], [-2.18, 3.08, 18.76], [-4.36, 4.62, 18.76], [0.0, 6.17, 20.94], [-2.18, 1.54, 20.94], [-2.18, 3.08, 23.12], [-4.36, 4.62, 23.12], [0.02, 6.2, 25.28], [-2.14, 1.54, 25.27], [-2.12, 3.22, 27.32], [-4.44, 4.52, 27.3], [0.19, 6.18, 29.77], [-2.08, 1.95, 29.62], [-4.32, 6.71, 42.55], [-1.05, 6.72, 42.72], [-2.15, 5.18, 40.04], [-3.24, 8.26, 39.95], [-4.33, 6.72, 37.31], [-1.06, 6.72, 37.31], [-2.22, 5.13, 34.68], [-3.12, 8.3, 34.7], [-4.31, 6.85, 32.2], [-1.09, 6.56, 32.22], [0.04, 3.63, 42.55], [-5.41, 9.8, 42.72], [-6.51, 8.26, 40.04], [1.12, 5.18, 39.95], [0.03, 3.64, 37.31], [-5.42, 9.8, 37.31], [-6.43, 8.31, 34.71], [0.99, 5.11, 34.66], [0.15, 3.56, 31.75], [-5.27, 9.99, 31.74], [-2.14, 9.8, 42.55], [-3.23, 3.63, 42.72], [0.03, 8.26, 40.04], [-5.42, 5.18, 39.95], [-2.15, 9.8, 37.31], [-3.24, 3.64, 37.31], [0.09, 8.29, 34.65], [-5.49, 5.17, 34.68], [-1.92, 9.75, 31.99], [-3.1, 3.79, 31.92], [2.22, 6.71, 42.55], [-7.59, 6.72, 42.72], [-4.33, 11.34, 40.04], [-1.06, 2.09, 39.95], [2.21, 6.72, 37.31], [-7.6, 6.72, 37.31], [-4.41, 11.27, 34.72], [-0.95, 2.14, 34.58], [2.08, 6.68, 32.17], [-7.62, 6.59, 32.28]], "largest_force_eV_per_A": 0.04}, "run_times": ["structure search with the learned potential PET-MAD and D3 (106 atoms): 130 s on 16 vCPUs (AMD EPYC).", "r²SCAN+rVV10 potentials and edges of a bulk crystal in our DFT code (2 atoms): 8 s on 16 vCPUs (AMD EPYC).", "HSE06 band edges of a bulk crystal in our DFT code (2 atoms): 15 s on 16 vCPUs (AMD EPYC).", "r²SCAN+rVV10 relaxation of a slab in our DFT code, 3 runs (40 to 106 atoms): 29 to 182 s each on 16 vCPUs (AMD EPYC).", "r²SCAN+rVV10 single point of a slab in our DFT code, 3 runs (40 to 106 atoms): 27 to 210 s each on 16 vCPUs (AMD EPYC, Intel Xeon)."]}